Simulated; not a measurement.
{"property": "how strain changes a point defect's energies", "host": "α-Al2O3", "formula": "Al2O3", "defect": "C on a site of Al paired with Mg on a site of Al", "symbol": "C_Al–Mg_Al", "method": "Plane-wave PAW DFT, in a supercell of 190 sites with one k-point away from Γ, Gaussian smearing of 0.01 eV and no symmetry, at 0 K and without vibrations, dispersion or spin–orbit coupling. Each charge starts from its own lowest site, structure and spin, which a search of many sites, rebonded shapes and random moves had found in r²SCAN and HSE06, without strain and with an older build. HSE06 relaxed the atoms to 0.005 eV/Å without strain, and to 0.01 at each strain of the series. DD-r²SCAN and r²SCAN each moved the atoms again, without strain. Each method has its own lattice and elastic constants, and its cutoff's middle is 510 eV in HSE06, 570 eV in DD-r²SCAN and 570 eV in r²SCAN. DD-r²SCAN is a dielectric-dependent global hybrid on r²SCAN, whose 32.2% of exact exchange is the inverse of r²SCAN's optical permittivity. G₀W₀ gives only the slope of the host's gap, on r²SCAN's orbitals and lattice and among 4×4×4 k-points. Each relaxed cell was searched for lower electronic states, with an open shell's net spin held. A strained one starts from the unstrained structure and magnetic order, so another form may come lower under strain. Dipoles come from the stress less the perfect supercell's, averaged over the defect's own symmetry. Charged formation energies have Kumagai and Oba's correction, with r²SCAN's static permittivity and its slope in the strain. Their dipoles take the band edge's own slope, in place of the program's estimated offset.", "known_error": "Against measurements, and as a share of their mean size, HSE06 missed the volumes of 12 dopants in Si, Ge, GaAs and diamond by 20% on average, the pressure shifts of 16 levels in Si, Ge, GaAs and InP by 19%, and the traceless dipoles of 6 defects in Si and diamond by 26%, with every clear sign right. Most of those levels' shifts are largely the band's own. No other host was checked, and so no oxide or nitride.", "definitions": "Strain and stress are positive in tension. The conventional cell's a lies along x and its b in the plane of x and y, and tensors are listed as xx, yy, zz, yz, xz and xy. The elastic dipole is minus the formation energy's slope in the strain, with the atoms' chemical potentials fixed. The relaxation volume is that energy's slope in the pressure, where 1 Å³ is 6.24 meV/GPa. It's the crystal's change of volume at a fixed number of sites. An atom's listed neighbours are only its nearest, and may leave out bonds that are over about a tenth longer. A charged defect's values depend on where its electrons go, and have the Fermi level tied to the valence band's top unless they name the conduction band. Where a strain splits either edge, dipoles and slopes take its mean, while the series takes the highest valence state and the lowest conduction one. Under biaxial strain the crystal is a film on the named plane with a free face, and under uniaxial stress a bar along the named direction with free sides, both by linear elasticity. Slopes are for the printed orientation under each equivalent plane or direction. The series takes at each sign the one that lowers the energy most, as if the defect could turn. Each charge is oriented and turned by itself, so the difference of two charges' printed slopes needn't be a level's. The values hold only for the printed form and its copies under the host's symmetry. Any form on an unlike site or along an unlike bond wasn't strained, though it can lie close in energy and have slopes of the other sign.", "notes": ["By the search it can also take the charge -6, -5, -4, -2, +2 and +3, at which it wasn't strained.", "All the methods share a supercell and k-point that needn't have the host's symmetry. Where an unpaired electron has nearly equal orbitals to choose from, that can pick one or turn the dipole."], "host_crystal": {"space_group": "R-3c", "a_b_c_Å": {"HSE06": [4.753, 4.753, 12.98], "DD-r²SCAN": [4.719, 4.719, 12.89], "r²SCAN": [4.759, 4.759, 12.996]}, "volume_per_atom_Å3": {"HSE06": 8.46, "DD-r²SCAN": 8.29, "r²SCAN": 8.5}, "bulk_modulus_GPa": {"HSE06": 258, "DD-r²SCAN": 277, "r²SCAN": 255}, "elastic_constants_in_HSE06_GPa": {"C11": 500, "C12": 166, "C13": 121, "C14": 21, "C24": -21, "C33": 503, "C44": 150, "C56": 21, "C66": 167}, "band_gap_eV": {"HSE06": 8.17, "DD-r²SCAN": 10.51, "r²SCAN": 7.15}, "gap_under_pressure_meV_per_GPa": {"HSE06": 51.3, "DD-r²SCAN": 50.2, "r²SCAN": 49.6, "G₀W₀": 56.8}, "dipole_to_add_per_unit_charge_for_the_conduction_band_in_HSE06_eV": [17.6, 17.6, 5.3, 0.0, 0.0, 0.0]}, "states": [{"charge": 1, "net_spin_μB": 1, "structure_in_HSE06": {"point_group_within_0.04_Å": "1", "in_words": "One Mg has 5 O at 1.94 to 2.05 Å, 1 O at 2.27 Å and 3 Al at 2.76 to 2.77 Å, and lies on a site of Al, which in the perfect crystal has 6 neighbours at a mean 1.91 Å. One C lies between the sites, with 3 O at 1.28 to 1.29 Å. A site of Al, which in the perfect crystal has 6 neighbours at a mean 1.91 Å, is empty, with 3 O at 1.53 to 1.57 Å and 3 O at 2.10 to 2.17 Å from its middle. The host's other largest moves are O by 0.38 Å, O by 0.38 Å and O by 0.37 Å. The largest moments, in μB, are 0.75 on O.", "nearest_atoms_Å": ["Mg 0.01 1.84 -0.64", "C -0.01 -0.92 0.74", "O -0.65 0.19 0.78", "O -0.65 -2.04 0.77", "O 1.28 -0.91 0.73", "O -1.75 1.93 -1.44", "O 1.00 3.29 -1.46", "O 0.81 0.38 -1.65", "O -0.76 3.04 0.82", "O 1.47 1.84 0.81", "O -1.53 -0.93 -1.56", "O 0.79 -2.23 -1.57", "Al 0.06 1.92 2.12", "Al 2.36 3.20 -0.11", "Al -2.36 3.17 -0.11"]}, "Bader_charges_and_volumes_in_HSE06": "Mg +1.75 e and 4.3 Å³; C +2.40 e and 2.5 Å³; the perfect host's Al +2.59 e and 3.1 Å³; the perfect host's O -1.72 e and 12.0 Å³", "elastic_dipole_eV": {"HSE06": [4.8, 3.8, 23.1, 3.7, 0.5, -1.7], "DD-r²SCAN": [4.4, 3.7, 23.6, 3.8, 0.3, -1.6], "r²SCAN": [4.6, 3.1, 22.7, 3.6, 0.8, -1.8]}, "relaxation_volume_Å3": {"HSE06": 6.9, "DD-r²SCAN": 6.4, "r²SCAN": 6.6}, "relaxation_volume_with_the_Fermi_level_at_the_conduction_band_Å3": {"HSE06": 15.1, "DD-r²SCAN": 14.4, "r²SCAN": 14.6}, "slopes_of_the_formation_energy": {"meV_per_%_of_biaxial_strain": {"(0 0 1)": {"HSE06": 26, "DD-r²SCAN": 33, "r²SCAN": 30}}, "meV_per_%_of_strain_under_uniaxial_stress": {"[1 0 0]": {"HSE06": 9, "DD-r²SCAN": 14, "r²SCAN": 8}, "[0 1 0]": {"HSE06": -11, "DD-r²SCAN": -7, "r²SCAN": -9}, "[1 1 0]": {"HSE06": 29, "DD-r²SCAN": 28, "r²SCAN": 33}}}}, {"charge": 0, "net_spin_μB": 0, "structure_in_HSE06": {"point_group_within_0.1_Å": "1", "in_words": "One C lies between the sites, with 3 O at 1.27 to 1.31 Å. One Mg has 6 O at 1.93 to 2.09 Å and 3 Al at 2.66 to 2.76 Å, and lies on a site of Al, which in the perfect crystal has 6 neighbours at a mean 1.91 Å. A site of Al, which in the perfect crystal has 6 neighbours at a mean 1.91 Å, is empty, with 3 O at 1.47 to 1.63 Å and 3 O at 2.11 to 2.12 Å from its middle. The host's other largest moves are O by 0.44 Å and O by 0.41 Å.", "nearest_atoms_Å": ["Mg -1.62 0.91 0.81", "C 0.84 -0.47 0.02", "O 0.24 0.65 0.00", "O 0.18 -1.57 0.06", "O 2.15 -0.49 0.07", "O -2.58 2.36 -0.02", "O -2.33 -0.68 -0.03", "O -3.09 0.93 2.24", "O -0.81 2.19 2.21", "O -0.85 -0.40 2.24", "O -0.77 -0.47 -2.27", "O 1.57 -1.78 -2.26", "O 1.55 0.90 -2.27", "Al -1.60 0.92 3.47", "Al -3.95 2.28 1.34", "Al -1.68 -1.79 1.39"]}, "Bader_charges_and_volumes_in_HSE06": "C +2.41 e and 2.5 Å³; Mg +1.75 e and 4.3 Å³", "elastic_dipole_eV": {"HSE06": [5.3, 5.9, 14.5, 0.9, 1.3, -0.7], "DD-r²SCAN": [5.1, 5.6, 14.7, 1.0, 1.3, -0.8], "r²SCAN": [5.0, 5.6, 14.0, 0.9, 1.2, -0.7]}, "relaxation_volume_Å3": {"HSE06": 5.5, "DD-r²SCAN": 5.0, "r²SCAN": 5.3}, "slopes_of_the_formation_energy": {"meV_per_%_of_biaxial_strain": {"(0 0 1)": {"HSE06": -43, "DD-r²SCAN": -36, "r²SCAN": -40}}, "meV_per_%_of_strain_under_uniaxial_stress": {"[1 0 0]": {"HSE06": -9, "DD-r²SCAN": -8, "r²SCAN": -8}, "[0 1 0]": {"HSE06": -28, "DD-r²SCAN": -26, "r²SCAN": -27}, "[1 1 0]": {"HSE06": -8, "DD-r²SCAN": -4, "r²SCAN": -7}}}}, {"charge": -1, "net_spin_μB": 1, "structure_in_HSE06": {"point_group_within_0.04_Å": "1", "in_words": "One Mg has 6 O at 1.93 to 2.10 Å and 3 Al at 2.66 to 2.78 Å, and lies on a site of Al, which in the perfect crystal has 6 neighbours at a mean 1.91 Å. One C has 3 O at 1.36 to 1.40 Å, and lies 0.65 Å from a site of Al, which in the perfect crystal has 6 neighbours at a mean 1.91 Å. The host's other largest moves are O by 0.34 Å and O by 0.32 Å. The largest moments, in μB, are 0.57 on C.", "nearest_atoms_Å": ["Mg -0.01 -1.39 0.49", "C 0.01 1.39 -0.49", "O 0.79 0.29 -0.27", "O -1.35 1.31 -0.22", "O 0.63 2.63 -0.23", "O -1.76 -1.25 -0.34", "O 0.74 -2.98 -0.33", "O 1.48 -1.36 1.92", "O -0.75 -2.71 1.93", "O -0.78 -0.11 1.96", "Al -0.02 -1.40 3.15", "Al -2.36 -0.08 1.06", "Al -0.02 -4.12 1.02"]}, "Bader_charges_and_volumes_in_HSE06": "Mg +1.74 e and 4.3 Å³; C +1.67 e and 4.3 Å³", "elastic_dipole_eV": {"HSE06": [3.4, 5.7, 9.3, 0.4, 1.3, 0.1], "DD-r²SCAN": [3.2, 5.6, 9.3, 0.4, 1.3, 0.1], "r²SCAN": [3.2, 5.4, 8.8, 0.4, 1.2, 0.1]}, "relaxation_volume_Å3": {"HSE06": 3.9, "DD-r²SCAN": 3.6, "r²SCAN": 3.7}, "relaxation_volume_with_the_Fermi_level_at_the_conduction_band_Å3": {"HSE06": -4.3, "DD-r²SCAN": -4.5, "r²SCAN": -4.3}, "slopes_of_the_formation_energy": {"meV_per_%_of_biaxial_strain": {"(0 0 1)": {"HSE06": -46, "DD-r²SCAN": -43, "r²SCAN": -44}}, "meV_per_%_of_strain_under_uniaxial_stress": {"[1 0 0]": {"HSE06": 0, "DD-r²SCAN": 2, "r²SCAN": -1}, "[0 1 0]": {"HSE06": -25, "DD-r²SCAN": -25, "r²SCAN": -24}, "[1 1 0]": {"HSE06": -23, "DD-r²SCAN": -23, "r²SCAN": -22}}}}], "levels": [{"transition": "(+1/0)", "notes": ["These charges' lowest forms are different centres, on unlike sites, along unlike axes or with their parts exchanged. So this level and its shifts hold only if the defect can move from one to the other."], "above_the_valence_band_eV": {"HSE06": 0.99, "DD-r²SCAN": 2.05, "r²SCAN": 0.29}, "growth_of_its_distance_from_the_valence_band_meV_per_GPa": {"HSE06": -9, "DD-r²SCAN": -8, "r²SCAN": -8}, "growth_of_its_distance_from_the_conduction_band_meV_per_GPa": {"HSE06": 60, "DD-r²SCAN": 59, "r²SCAN": 58}}, {"transition": "(0/-1)", "above_the_valence_band_eV": {"HSE06": 5.19, "DD-r²SCAN": 6.07, "r²SCAN": 4.25}, "growth_of_its_distance_from_the_valence_band_meV_per_GPa": {"HSE06": -10, "DD-r²SCAN": -9, "r²SCAN": -10}, "growth_of_its_distance_from_the_conduction_band_meV_per_GPa": {"HSE06": 61, "DD-r²SCAN": 59, "r²SCAN": 60}}], "agreement_of_the_methods": "Each of the defect's volumes and slopes has 3 methods. Of the 19 that aren't close to zero, they agree on every sign, and their range is a median 7% of the largest size. They agree on the order of the charges' volumes.", "series_in_HSE06": {"hydrostatic_pressure": {"volume_change_%": [-1.5, 0.0, 1.5], "pressure_GPa": [3.99, 0.0, -3.74], "band_gap_eV": [8.369, 8.17, 7.973], "charge_+1": {"change_in_formation_energy_meV": [161, 0, -171], "the_same_at_the_conduction_band_meV": [360, 0, -368], "mean_distance_from_Mg_to_its_5_nearest_O_Å": [1.973, 1.986, 1.998], "mean_distance_from_C_to_its_3_nearest_O_Å": [1.287, 1.288, 1.289]}, "charge_0": {"change_in_formation_energy_meV": [127, 0, -138], "mean_distance_from_C_to_its_3_nearest_O_Å": [1.286, 1.287, 1.288], "mean_distance_from_Mg_to_its_6_nearest_O_Å": [2.008, 2.02, 2.032]}, "charge_-1": {"change_in_formation_energy_meV": [87, 0, -96], "mean_distance_from_Mg_to_its_6_nearest_O_Å": [2.01, 2.022, 2.034], "mean_distance_from_C_to_its_3_nearest_O_Å": [1.386, 1.389, 1.391]}, "(+1/0)_between_different_centres_above_the_valence_band_eV": [0.954, 0.988, 1.022], "(0/-1)_above_the_valence_band_eV": [5.153, 5.193, 5.234]}, "biaxial_strain_on_(0 0 1)": {"strain_%": [-2.0, -1.0, 0.0, 1.0, 2.0], "stress_GPa": [-13.01, -6.29, 0.0, 5.88, 11.37], "volume_change_per_unit_strain": 1.52, "band_gap_eV": [8.594, 8.408, 8.17, 7.843, 7.519], "rise_of_the_valence_top_beyond_its_mean_slope_meV": [222, 88, 0, -2, -6], "charge_+1": {"change_in_formation_energy_meV": [112, 48, 0, 8, -17], "the_same_at_the_conduction_band_meV": [536, 286, 0, -319, -668], "mean_distance_from_Mg_to_its_5_nearest_O_Å": [1.964, 1.975, 1.986, 1.997, 2.008], "mean_distance_from_C_to_its_3_nearest_O_Å": [1.283, 1.286, 1.288, 1.29, 1.292]}, "charge_0": {"change_in_formation_energy_meV": [39, 31, 0, -54, -132], "mean_distance_from_C_to_its_3_nearest_O_Å": [1.283, 1.285, 1.287, 1.289, 1.291], "mean_distance_from_Mg_to_its_6_nearest_O_Å": [1.991, 2.006, 2.02, 2.035, 2.05]}, "charge_-1": {"change_in_formation_energy_meV": [-175, -54, 0, -53, -125], "mean_distance_from_Mg_to_its_6_nearest_O_Å": [1.993, 2.007, 2.022, 2.037, 2.052], "mean_distance_from_C_to_its_3_nearest_O_Å": [1.379, 1.384, 1.389, 1.393, 1.397]}, "(+1/0)_between_different_centres_above_the_valence_band_eV": [0.915, 0.971, 0.988, 0.926, 0.872], "(0/-1)_above_the_valence_band_eV": [4.979, 5.108, 5.193, 5.194, 5.2]}, "uniaxial_stress_along_[1 0 0]_unless_another_is_named": {"strain_%": [-1.0, 0.0, 1.0], "stress_GPa": [-4.3, 0.0, 4.23], "volume_change_per_unit_strain": 0.53, "band_gap_eV": [8.242, 8.17, 8.053], "rise_of_the_valence_top_beyond_its_mean_slope_meV": [40, 0, 0], "charge_+1": {"direction": ["[1 1 0]", null, "[0 1 0]"], "change_in_formation_energy_meV": [5, 0, -17], "the_same_at_the_conduction_band_meV": [77, 0, -134], "mean_distance_from_Mg_to_its_5_nearest_O_Å": [1.984, 1.986, 1.991], "mean_distance_from_C_to_its_3_nearest_O_Å": [1.287, 1.288, 1.289]}, "charge_0": {"direction": ["[1 1 0]", null, "[0 1 0]"], "change_in_formation_energy_meV": [2, 0, -33], "mean_distance_from_C_to_its_3_nearest_O_Å": [1.286, 1.287, 1.288], "mean_distance_from_Mg_to_its_6_nearest_O_Å": [2.017, 2.02, 2.026]}, "charge_-1": {"direction": ["[1 0 0]", null, "[0 1 0]"], "change_in_formation_energy_meV": [-44, 0, -28], "mean_distance_from_Mg_to_its_6_nearest_O_Å": [2.018, 2.022, 2.028], "mean_distance_from_C_to_its_3_nearest_O_Å": [1.387, 1.389, 1.39]}, "(+1/0)_between_different_centres_above_the_valence_band_eV": [0.985, 0.988, 0.972], "(0/-1)_above_the_valence_band_eV": [5.147, 5.193, 5.198]}}, "run_times": ["HSE06 relaxation and search for lower states of the perfect supercell, in the DFT code (190 atoms): 35 s on one H200.", "HSE06 relaxation and search for lower states, in the DFT code, 3 runs (190 atoms): 27 to 30 s each on one H100.", "HSE06 relaxations and searches for lower states under strain of the perfect supercell, in the DFT code (190 atoms): 43 s on one H100.", "HSE06 relaxations and searches for lower states under strain of the perfect supercell, in the DFT code, 4 runs (190 atoms): 38 to 74 s each on one H200.", "HSE06 relaxations and searches for lower states under strain, in the DFT code, 3 runs (190 atoms): 156 to 176 s each on one H100.", "DD-r²SCAN relaxation and search for lower states of the perfect supercell, in the DFT code (190 atoms): 36 s on one H200.", "DD-r²SCAN relaxation and search for lower states, in the DFT code, 3 runs (190 atoms): 36 to 57 s each on one H100.", "r²SCAN relaxation and search for lower states of the perfect supercell, in the DFT code (190 atoms): 118 s on 8 vCPUs (AMD EPYC).", "r²SCAN relaxation and search for lower states, in the DFT code, 3 runs (190 atoms): 135 to 212 s each on 8 vCPUs (AMD EPYC 9755)."]}